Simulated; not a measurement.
{"formula": "Rb2PoCl6", "space_group": "Fm-3m", "property": "band gap", "method": {"name": "HSE06, without phonons or spin–orbit coupling, but for the values that name the coupling", "program": "dft", "known_error": "We have no test against measurement on compounds of Po or At, and in our tests on 56 of Tl, Pb or Bi, HSE06 without spin–orbit coupling missed the measured gap by 0.5 eV on average, and was usually too wide."}, "notes": ["The change that spin–orbit coupling makes to the gap is from HSE06 made self-consistent with it.", "In our tests on 16 gaps under 4 eV, HSE06 with the coupling was 0.2 eV narrower than measured on average, and it can be 1 eV narrower in an ionic crystal.", "The remaining notes are on the crystal's structure and ground state.", "Nearly all the compounds of Po from which the hull is built are copies of like elements' compounds, so a missing competing phase is likelier than usual."], "structure": {"cell": {"a": 10.251}, "sites": [["Rb", "8c", 0.25, 0.25, 0.25], ["Po", "4a", 0, 0, 0], ["Cl", "24e", 0.2534, 0, 0]], "relaxed_in": "r²SCAN+rVV10", "starting_structure": "a guess, made by putting other elements into another crystal's structure, with its cell estimated from like compounds, by learned potentials and a fit to DFT's volumes"}, "values": {"band_gap_eV": 3.94, "gap_type": "indirect", "valence_top_at": "W", "conduction_bottom_at": "L", "least_direct_gap_eV": 4.21, "least_direct_gap_at": "L", "band_gap_with_spin_orbit_eV": 2.88, "least_direct_gap_with_spin_orbit_eV": 3.29}, "ground_state": {"method": "r²SCAN+rVV10", "program": "dft", "energy_above_hull_meV_per_atom": 0, "band_gap_eV": 3.43, "band_gap_with_spin_orbit_eV": 2.42, "magnetic_order": "none"}, "run_times": {"this_property": ["HSE06 single point with band energies, 2 runs (9 atoms): 12 s (16 k-points, bands at 2 k-points) and 27 s (3×3×3 k-mesh, bands at 3 k-points) on 16 vCPUs (Intel Xeon).", "HSE06+SOC single point with band energies (9 atoms, 16 k-points, bands at 2 k-points): 76 s on 16 vCPUs (Intel Xeon).", "Together these used 31 vCPU-minutes."]}}